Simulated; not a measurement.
{"series": "Adsorption of Hhfac on the Cl-ended (100) faces of Si and Ge", "what_changes": "the share of Ge", "about": "These values are gathered from the members' own records, and the series may have further members that aren't given here. A pair of members is compared in the methods that have both. The methods disagree on it if two put it in opposite orders, each by more than any stated margin, and it's otherwise too close to tell if one is within that margin. Signs are counted likewise. A percentage is null where the mean size is within the margin. Agreement between methods doesn't show that they're right.", "quantities": [{"quantity": "adsorption energy, in eV", "methods_and_checks": ["Plane-wave PAW DFT, with one adsorbate in a periodic slab's cell. A learned potential proposed the poses, r²SCAN+rVV10 relaxed the best, and the other functionals took its lowest structure, which they relaxed again on metals and left as it was elsewhere, so another form may be lower in them. Each value is for the lowest structure found in which the adsorbate stays whole, counted from the clean slab and the free adsorbate, and is negative for binding. A member that reacted in every start, or in effect in its lowest structure, is missing. Reactions weren't searched for and no barrier was calculated, so a member with no remark on a lower product may be only metastable too. Members can also differ in their cell, as each one's coverage shows, and unlike surfaces in their slab's thickness and in how fully they're ended."], "members": [{"member": "Si(100)-(2×1), with one Cl on each dimer atom", "note": "0.8 per nm²; no bond to the surface; its class is unchecked against measurements", "r²SCAN+rVV10": -0.42, "rev-vdW-DF2": -0.35, "RPBE-D3": -0.29, "HSE06-D3": -0.36, "ωB97M-V": -0.44}, {"member": "Si₀.₅Ge₀.₅(100)-(2×1), with one Cl on each dimer atom", "note": "0.8 per nm²; no bond to the surface; its class is unchecked against measurements", "r²SCAN+rVV10": -0.43, "rev-vdW-DF2": -0.35, "RPBE-D3": -0.29, "HSE06-D3": -0.37, "ωB97M-V": -0.44}, {"member": "Ge(100)-(2×1), with one Cl on each dimer atom", "note": "0.8 per nm²; no bond to the surface; its class is unchecked against measurements", "r²SCAN+rVV10": -0.42, "rev-vdW-DF2": -0.33, "RPBE-D3": -0.28, "HSE06-D3": -0.35, "ωB97M-V": -0.42}], "agreement": {"margin": 0.05, "all methods": {"on_each_member's_sign": {"agree": 3, "disagree": 0}, "on_each_pair's_order": {"agree": 0, "disagree": 0, "too_close_to_tell": 3}}, "rev-vdW-DF2 against r²SCAN+rVV10": {"on_each_member's_sign": {"agree": 3, "disagree": 0}, "on_each_pair's_order": {"agree": 0, "disagree": 0, "too_close_to_tell": 3}, "mean_difference": 0.08, "mean_absolute_difference_as_percent_of_the_mean_size": 18.9, "mean_absolute_difference_in_changes_between_members_as_percent_of_their_mean_size": null}, "RPBE-D3 against r²SCAN+rVV10": {"on_each_member's_sign": {"agree": 3, "disagree": 0}, "on_each_pair's_order": {"agree": 0, "disagree": 0, "too_close_to_tell": 3}, "mean_difference": 0.137, "mean_absolute_difference_as_percent_of_the_mean_size": 32.3, "mean_absolute_difference_in_changes_between_members_as_percent_of_their_mean_size": null}, "HSE06-D3 against r²SCAN+rVV10": {"on_each_member's_sign": {"agree": 3, "disagree": 0}, "on_each_pair's_order": {"agree": 0, "disagree": 0, "too_close_to_tell": 3}, "mean_difference": 0.0633, "mean_absolute_difference_as_percent_of_the_mean_size": 15.0, "mean_absolute_difference_in_changes_between_members_as_percent_of_their_mean_size": null}, "ωB97M-V against r²SCAN+rVV10": {"on_each_member's_sign": {"agree": 3, "disagree": 0}, "on_each_pair's_order": {"agree": 0, "disagree": 0, "too_close_to_tell": 3}, "mean_difference": -0.01, "mean_absolute_difference_as_percent_of_the_mean_size": 2.4, "mean_absolute_difference_in_changes_between_members_as_percent_of_their_mean_size": null}}}]}